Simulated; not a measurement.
{"title": "Ordered monolayers of R–SH (R = 11-hydroxyundecyl) on bare TiN(100)", "method": "Plane-wave PAW DFT in VASP 6.6.1, at 0 K with no vibrations. rev-vdW-DF2 relaxed the structures, and r²SCAN+rVV10, optB88-vdW and BEEF-vdW are single points on those. The three vdW-DFs use VASP's recommended PAW datasets at 500 eV, and r²SCAN+rVV10 harder ones at 600 eV. The single points have real-space projectors, a dipole correction and on a metal a finer mesh of k-points than the relaxations. Smearing is Gaussian, of 0.15 eV on a metal and otherwise 0.03, and energies are extrapolated to none. At each density, rigid molecules with extended chains were packed from random starts, the learned potential PET-MAD-S with D3 relaxed and varied the best of those, and DFT relaxed the lowest few. The free molecule is the lowest of up to four conformers, with its chain extended.", "known_errors": "This kind of calculation missed our marks against measured monolayers, each of which was compared at its measured density, or else at the one with the lowest energy per molecule. For 33 layers the change of work function was off by 0.5 to 0.6 eV (69 to 87%, by the functional), mostly too negative, which is about as poor as guessing one value. Only 8 of those were measured from a clean face, and there rev-vdW-DF2 was off by 0.4 eV (56%). The tilts of 22 were off by 23° (109%), mostly too large. The thicknesses of 13 were off by 18%, and the densities of 18 by 19%, both mostly too small. The energies are unchecked. A second, harder search of 55 random layers found a packing over 0.1 eV lower for 3 of them, by up to 0.3 eV (16%). It moved their changes of work function, which depend strongly on the packing, by about 0.14 eV (12%) on average, and by up to 1.6 eV. Finer k-points moved 16 layers' energies by at most 0.02 eV (0.3% on average). The layer is a perfect crystal with at most three molecules in its cell, on a flat face. So small a cell can space the heads unevenly, which overstates a layer's crowding. A real layer has disordered chains, domains and pinholes, and may rebuild the face, as thiolates do on Cu, Ag and Au by binding adatoms. The search started from the stated form of the head, with acidic protons free to move, so another form may be lower. No barrier to forming the layer, or to its falling apart, was calculated. The energies leave out the entropy that a gas loses on binding, and any solvent, so they don't by themselves say which density forms. ", "face": {"name": "bare TiN(100)", "made": "The slab was cut from the bulk crystal, with 4 atomic layers. The lowest 2 are held at the bulk's places. It keeps the lattice constants of r²SCAN+rVV10, and was relaxed again in each layer's own cell."}, "molecule": {"formula": "C₁₁H₂₄OS", "smiles": "SCCCCCCCCCCCO", "R": "11-hydroxyundecyl"}, "equation": "R–SH → RS* + ½ H₂", "notation": "* marks what is on the face, and a negative energy is downhill from the clean face and the gas. A tilt is from the face's normal, and the thickness runs from the clean face's highest atom to each molecule's highest, both other than H, and is averaged over the cell's molecules. The change of work function is that of the vacuum level over the face, against that under the slab.", "layers": [{"molecules_per_nm²": 4.48, "area_per_molecule_Å²": 22.3, "molecules_in_the_cell": 2, "k_points": "6×6", "energy_of_the_equation_per_molecule_eV": {"rev-vdW-DF2": -2.15, "r²SCAN+rVV10": -2.33, "optB88-vdW": -2.63, "BEEF-vdW": -1.64}, "energy_per_area_in_rev-vdW-DF2_eV_per_nm²": -9.7, "change_of_work_function_eV": {"rev-vdW-DF2": 0.87, "r²SCAN+rVV10": 1.08, "optB88-vdW": 0.93, "BEEF-vdW": 1.03}, "work_function_of_the_clean_slab_eV": {"rev-vdW-DF2": 3.19, "r²SCAN+rVV10": 2.78, "optB88-vdW": 3.18, "BEEF-vdW": 3.14}, "tilt_of_each_tail_degrees": [40, 40], "thickness_Å": 13.7, "gauche_bonds_within_the_cell's_tails": 0, "each_molecule's_bonds_to_the_face_Å": ["S–Ti 2.58, S–Ti 2.65", "S–Ti 2.54, S–Ti 2.71"], "packings_relaxed_with_the_potential": 80, "DFT's_other_packings_above_it_eV_per_molecule": [0.07, 0.13]}, {"molecules_per_nm²": 3.74, "area_per_molecule_Å²": 26.8, "molecules_in_the_cell": 1, "k_points": "7×10", "energy_of_the_equation_per_molecule_eV": {"rev-vdW-DF2": -2.08, "r²SCAN+rVV10": -2.31, "optB88-vdW": -2.56, "BEEF-vdW": -1.4}, "energy_per_area_in_rev-vdW-DF2_eV_per_nm²": -7.8, "change_of_work_function_eV": {"rev-vdW-DF2": 0.79, "r²SCAN+rVV10": 0.98, "optB88-vdW": 0.85, "BEEF-vdW": 0.93}, "work_function_of_the_clean_slab_eV": {"rev-vdW-DF2": 3.2, "r²SCAN+rVV10": 2.8, "optB88-vdW": 3.2, "BEEF-vdW": 3.15}, "tilt_of_each_tail_degrees": [54], "thickness_Å": 11.1, "gauche_bonds_within_the_cell's_tails": 0, "each_molecule's_bonds_to_the_face_Å": ["S–Ti 2.58, S–Ti 2.69"], "packings_relaxed_with_the_potential": 54, "DFT's_other_packings_above_it_eV_per_molecule": [0.0, 0.0]}, {"molecules_per_nm²": 3.2, "area_per_molecule_Å²": 31.2, "molecules_in_the_cell": 2, "k_points": "5×6", "energy_of_the_equation_per_molecule_eV": {"rev-vdW-DF2": -2.1, "r²SCAN+rVV10": -2.29, "optB88-vdW": -2.56, "BEEF-vdW": -1.62}, "energy_per_area_in_rev-vdW-DF2_eV_per_nm²": -6.7, "change_of_work_function_eV": {"rev-vdW-DF2": 1.0, "r²SCAN+rVV10": 1.18, "optB88-vdW": 1.04, "BEEF-vdW": 1.12}, "work_function_of_the_clean_slab_eV": {"rev-vdW-DF2": 3.18, "r²SCAN+rVV10": 2.79, "optB88-vdW": 3.19, "BEEF-vdW": 3.14}, "tilt_of_each_tail_degrees": [57, 56], "thickness_Å": 10.5, "gauche_bonds_within_the_cell's_tails": 0, "each_molecule's_bonds_to_the_face_Å": ["S–Ti 2.54, S–Ti 2.74", "S–Ti 2.57, S–Ti 2.71"], "packings_relaxed_with_the_potential": 80, "DFT's_other_packings_above_it_eV_per_molecule": [0.05, 0.08]}], "between_the_densities": {"molecules_per_nm²_with_the_lowest_energy_per_molecule": {"rev-vdW-DF2": 4.48, "r²SCAN+rVV10": 4.48, "optB88-vdW": 4.48, "BEEF-vdW": 4.48}, "one_density_is_within_0.05_eV_of_the_lowest_in_every_method": true, "energy_of_each_added_molecule_eV": {"from 3.20 to 3.74 per nm²": {"rev-vdW-DF2": -1.9, "r²SCAN+rVV10": -2.4, "optB88-vdW": -2.5, "BEEF-vdW": -0.1}, "from 3.74 to 4.48 per nm²": {"rev-vdW-DF2": -2.5, "r²SCAN+rVV10": -2.4, "optB88-vdW": -3.0, "BEEF-vdW": -2.8}}, "note": "An added molecule's energy is a small difference between two layers, which magnifies their errors several times."}, "structure_of_one_layer": {"molecules_per_nm²": 4.48, "cell_Å": [[5.799, 3.314, 0.0], [-3.314, 5.799, 0.0], [0.0, 0.0, 42.0]], "atoms_Å": ["Ti -0.41 2.07 1.00 held", "N 1.66 2.49 1.00 held", "Ti 1.66 2.49 3.11 held", "N 3.73 2.90 3.11 held", "Ti 3.70 2.92 5.23", "N -0.00 0.00 5.24", "Ti -0.01 0.00 7.22", "N 2.83 7.07 7.26", "Ti 1.24 4.56 1.00 held", "N 3.31 4.97 1.00 held", "Ti 3.31 4.97 3.11 held", "N -0.41 2.07 3.11 held", "Ti -0.40 2.10 5.23", "N 1.66 2.48 5.28", "Ti 1.71 2.48 7.39", "N -1.28 6.15 7.26", "Ti 2.90 7.04 1.00 held", "N -0.83 4.14 1.00 held", "Ti -0.83 4.14 3.11 held", "N 1.24 4.56 3.11 held", "Ti 1.24 4.55 5.27", "N 3.32 4.98 5.28", "Ti 3.32 5.02 7.38", "N 3.76 2.96 7.29", "Ti -1.24 6.21 1.00 held", "N 0.83 6.63 1.00 held", "Ti 0.83 6.63 3.11 held", "N 2.90 7.04 3.11 held", "Ti 2.88 7.02 5.22", "N -0.83 4.14 5.27", "Ti -0.82 4.10 7.39", "N -0.35 2.04 7.31", "Ti 3.73 2.90 1.00 held", "N 0.00 0.00 1.00 held", "Ti 0.00 0.00 3.11 held", "N -1.24 6.21 3.11 held", "Ti -1.22 6.20 5.22", "N 0.82 6.63 5.27", "Ti 0.78 6.61 7.39", "N 1.24 4.56 7.47", "S -0.49 7.23 9.55", "C 0.56 8.37 10.52", "C 1.25 7.63 11.67", "C 2.24 8.53 12.40", "C 2.96 7.84 13.56", "C 3.90 8.79 14.30", "C 4.59 8.15 15.50", "C 5.52 9.10 16.26", "C 6.16 8.42 17.47", "C 7.10 9.29 18.30", "C 7.66 8.49 19.47", "C 8.58 9.23 20.41", "O 9.04 8.26 21.38", "H 1.33 8.80 9.84", "H -0.06 9.20 10.89", "H 1.77 6.75 11.26", "H 0.48 7.25 12.37", "H 3.00 8.90 11.68", "H 1.72 9.42 12.79", "H 2.21 7.44 14.28", "H 3.52 6.96 13.19", "H 3.33 9.68 14.64", "H 4.67 9.17 13.59", "H 5.16 7.26 15.17", "H 3.82 7.77 16.20", "H 4.96 9.99 16.58", "H 6.31 9.47 15.58", "H 5.35 8.04 18.13", "H 6.71 7.52 17.13", "H 6.58 10.19 18.68", "H 7.93 9.66 17.66", "H 8.20 7.60 19.09", "H 6.82 8.10 20.08", "H 8.05 10.06 20.90", "H 9.45 9.65 19.85", "H 9.53 8.72 22.08", "S 3.95 6.53 9.54", "C 5.19 5.90 10.73", "C 6.03 6.99 11.40", "C 6.77 6.42 12.61", "C 7.65 7.42 13.36", "C 8.34 6.77 14.57", "C 9.26 7.71 15.36", "C 9.94 7.04 16.56", "C 10.87 7.97 17.33", "C 11.54 7.34 18.55", "C 12.56 8.29 19.19", "C 13.27 7.71 20.42", "O 14.44 8.45 20.81", "H 4.61 5.36 11.50", "H 5.84 5.16 10.24", "H 5.38 7.83 11.71", "H 6.74 7.41 10.66", "H 6.02 6.01 13.32", "H 7.38 5.56 12.29", "H 8.42 7.83 12.68", "H 7.05 8.28 13.69", "H 8.92 5.89 14.24", "H 7.57 6.37 15.26", "H 8.69 8.59 15.70", "H 10.04 8.11 14.68", "H 10.51 6.16 16.21", "H 9.16 6.64 17.24", "H 11.66 8.35 16.64", "H 10.31 8.87 17.65", "H 12.06 6.41 18.24", "H 10.78 7.04 19.29", "H 12.06 9.23 19.47", "H 13.33 8.56 18.45", "H 13.63 6.70 20.20", "H 12.56 7.63 21.27", "H 14.22 9.38 21.01"]}, "run_times": ["rev-vdW-DF2 relaxation of a molecule in VASP, with the learned potential PET-MAD-S choosing the steps, 4 runs (37 atoms): 345 to 493 s each on 32 vCPUs (AMD EPYC, Intel Xeon).", "single points of a molecule in VASP, in rev-vdW-DF2, optB88-vdW, BEEF-vdW (37 atoms): 361 s on 32 vCPUs (AMD EPYC).", "single points of a molecule in VASP, in r²SCAN+rVV10 (37 atoms): 386 s on 32 vCPUs (Intel Xeon).", "rev-vdW-DF2 relaxation of a molecule in VASP, with the learned potential PET-MAD-S choosing the steps (2 atoms): 160 s on 8 vCPUs (AMD EPYC).", "single points of a molecule in VASP, in rev-vdW-DF2, optB88-vdW, BEEF-vdW (2 atoms): 206 s on 8 vCPUs (AMD EPYC).", "single points of a molecule in VASP, in r²SCAN+rVV10 (2 atoms): 183 s on 8 vCPUs (AMD EPYC).", "search over packings with the learned potential PET-MAD-S and D3, 2 runs (112 to 128 atoms): 439 to 613 s each on 32 vCPUs (AMD EPYC, Intel Xeon).", "rev-vdW-DF2 relaxation in VASP, with the learned potential PET-MAD-S choosing the steps, 12 runs (56 to 128 atoms): 781 to 10,126 s each on 32 vCPUs (AMD EPYC, Intel Xeon).", "rev-vdW-DF2 relaxation in VASP, with the learned potential PET-MAD-S choosing the steps, 5 runs (24 to 40 atoms): 1,308 to 7,498 s each on 16 vCPUs (AMD EPYC, Intel Xeon).", "single points in VASP, in rev-vdW-DF2, optB88-vdW, BEEF-vdW, 5 runs (56 to 128 atoms): 2,068 to 5,811 s each on 32 vCPUs (AMD EPYC, Intel Xeon).", "single points in VASP, in rev-vdW-DF2, optB88-vdW, BEEF-vdW, 3 runs (24 to 40 atoms): 1,987 to 7,409 s each on 16 vCPUs (AMD EPYC).", "single points in VASP, in r²SCAN+rVV10, 6 runs (24 to 128 atoms): 3,061 to 16,125 s each on 32 vCPUs (AMD EPYC).", "single points in VASP, in rev-vdW-DF2, with spin, 3 runs (60 to 128 atoms): 825 to 2,995 s each on 32 vCPUs (AMD EPYC).", "search over packings with the learned potential PET-MAD-S and D3 (60 atoms): 270 s on 16 vCPUs (AMD EPYC)."]}